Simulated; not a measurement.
{"reaction": "RhH(CO)4 + Br → Rh(CO)4 + HBr", "what": "Abstraction in the gas: Br takes H from Rh.", "about": "One reaction of two uncharged molecules in the gas. The first is a precursor for atomic layer or chemical vapour deposition, a fragment of one or the product of its earlier exchanges, and the other a co-reactant, etchant, by-product or radical that it may meet. Such reactions run where doses overlap, and are only analogues of those on a surface. The reaction was listed by rule, so the same pair may react faster in another way, and its molecules may never have been made. Each is taken as a monomer, though some, such as BH3 and many of Al's, dimerise. Formulas show which atoms are joined, and no multiple bonds.", "method": {"program": "PySCF 2.15.1, in Gaussian basis sets with density fitting. Elements beyond Kr have scalar-relativistic core potentials, and lighter ones no relativity.", "search": "The learned potential OrbMol-v2 searched each molecule's shapes, conformers and spins. It sought the path from random guesses with the bonds half made, and by drawing the free molecules together, and followed each saddle down on both sides. Isomers of one complex are taken to interconvert freely.", "structures": "The lowest few forms of each molecule and the lowest path's saddles were relaxed in ωB97X-D3(BJ), in def2-TZVP with def2-SVP on C and H. So were that path's intermediates, and the reactants' complex and the deepest one where the potential binds them by over 34 kJ/mol, in one whole spin. That functional also gave the harmonic vibrations (by finite differences), the dipoles, the Mayer bond orders and the Hirshfeld charges, whose free atoms are spherical, spin-restricted Hartree–Fock ones.", "energies": "Single points on those structures in def2-TZVPD, with no counterpoise correction. ωB97M-V is the main method, and each molecule has the spin that is lowest in it. Open shells are unrestricted, and so is a singlet saddle, pair's complex or molecule with a partly filled d shell, where ωB97X-D3(BJ) finds that lower. Those states were tested for stability only in that functional, from which the others start. The d⁰ molecules of Cr, Ru and Os were tested too, unless a doubt says otherwise, but are taken as open shells only where all four functionals prefer that by 8 kJ/mol or more, since exact exchange favours it. Other singlet molecules are restricted and untested. r²SCAN has no exact exchange, and usually puts barriers too low. Spin–orbit coupling is left out, but for the levels of free O, OH and halogen atoms, which are from separate first-order PBE0 runs in our DFT code.", "CCSD(T)": "On restricted Hartree–Fock orbitals with a frozen core, in def2-TZVPP, plus MP2's change on going to def2-QZVPP. It isn't extrapolated to a complete basis. Transition metals' outer s and p shells, and the d shells of Ga to Br and In to I, are correlated in these valence bases with no counterpoise correction, which overbinds their saddles and complexes (by up to 26 kJ/mol, or 39%, in a few tests in MP2).", "thermal_terms": "Ideal gases at 1 bar, of rigid rotors with unscaled harmonic vibrations, each in one conformer. The entropy of modes under about 100 cm⁻¹ is damped by Grimme's formula. All the methods share these terms.", "rates": "Transition-state theory from the free reactants over each saddle, with Eckart's tunnelling. That is in series with their meeting, as hard spheres 5 Å across, and with the products' parting, by detailed balance with such a meeting (or for a single product, with its falling apart at kT/h). They're forward rates, in the limit of high pressure, with any complex in a steady state. An error of 10 kJ/mol changes one eightfold at 300 °C. The shared entropies' error can be tenfold too, and isn't in the spread."}, "known_errors": ["Against measurements on small molecules, ωB97M-V missed three of our five marks. Its reaction enthalpies are off by 7 kJ/mol on average (8%) in 27 cases with no transition metal, which passed, and by 20 (24%) in 14 with one, which missed. Its 16 rates of abstraction are off threefold on average, which passed. Its 12 other rates are off twentyfold, and their changes between like cases by 106%, which missed. The worst are its only two of transition metals: Ti(NMe2)4 with NH3 is ten million times too slow, for no known reason, and Fe(CO)4 with H2, which changes spin, 20,000 times too fast. Its 20 activation energies are off by 7 kJ/mol (42%), which missed. In that order CCSD(T), which lacks that Ti case, is off by 6%, 16%, elevenfold, eightfold and 21%. Four more cases have no calculated rate. Nearly all the rates are of silanes and germanes, and none is of Mo, W, Ru, Rh or Ir, nor of an exchange between centres, a silylation, an addition to an oxo or a transfer of O.", "In 47 random cases with a rate, most of them small, a separate search from other random starts gave one over ten times higher in 1 (2%), by 300,000 times, and over ten times lower in 2.", "DFT refines only the potential's lowest saddle for a stage, unless that fails. "], "molecules": {"RhH(CO)4": {"spin": "singlet", "reacting_bonds": ["Rh–H 1.58 Å, order 0.78"], "charges_e": ["Rh +0.16"], "dipole_D": 0.74, "symmetry_number": 3}, "Br": {"spin": "doublet", "dipole_D": 0.0, "symmetry_number": 1}, "Rh(CO)4": {"spin": "doublet", "charges_e": ["Rh +0.12"], "dipole_D": 0.0, "symmetry_number": 4}, "HBr": {"spin": "singlet", "reacting_bonds": ["Br–H 1.42 Å, order 0.99"], "charges_e": ["Br -0.10"], "dipole_D": 0.95, "symmetry_number": 1}}, "reaction_enthalpy_at_298_K_kJ_mol": {"ωB97M-V": -70.1, "PW6B95-D3(BJ)": -88.8, "PBE0-D3(BJ)": -86.8, "r²SCAN-D4": -86.5, "CCSD(T)": -72.7, "range": "18.7 kJ/mol, 23% of their mean size", "signs": "agree"}, "of_which_zero_point_kJ_mol": -8.0, "reaction_entropy_at_298_K_J_mol_K": 29.5, "ωB97M-V_reaction_free_energy_at_1_bar_kJ_mol": {"100 °C": -81.0, "200 °C": -83.8, "300 °C": -86.5, "400 °C": -89.2}, "paths": [{"whole_spin": "doublet", "tries": 264, "path": "The lowest found. A lower one may exist.", "stages": [{"saddle_between": "the reactants' complex and the products' complex, by descents in DFT", "imaginary_mode_cm-1": "557i", "enthalpy_over_the_free_reactants_at_298_K_kJ_mol": {"ωB97M-V": -28.2, "PW6B95-D3(BJ)": -43.5, "PBE0-D3(BJ)": -44.5, "r²SCAN-D4": -49.6, "range": "21.4 kJ/mol, 52% of their mean size", "signs": "agree"}, "of_which_zero_point_kJ_mol": -7.8, "entropy_at_298_K_J_mol_K": -102.4, "parting": ["Rh–H 1.63 Å, order 0.58"], "forming": ["Br–H 1.91 Å, order 0.29"], "other_bonds_between_the_two": ["Rh–Br 2.99 Å, order 0.44"], "charge_on_the_first_reactants_atoms_e": 0.29, "spin_on_them": 0.63, "structure_Å": "Rh 0.00 0.00 0.00; C 0.31 -0.61 1.91; O 0.51 -0.95 2.97; C -1.85 0.72 -0.13; O -2.89 1.15 -0.24; C -0.32 -1.84 -0.69; O -0.57 -2.87 -1.10; C 1.01 1.71 0.21; O 1.51 2.71 0.33; H 0.27 0.30 -1.58; Br 2.00 -0.18 -2.21"}], "lowest_complexes_found": [{"what": "the reactants' complex", "enthalpy_over_the_free_reactants_at_298_K_kJ_mol": {"ωB97M-V": -71.8, "PW6B95-D3(BJ)": -78.9, "PBE0-D3(BJ)": -73.2, "r²SCAN-D4": -73.4, "range": "7.1 kJ/mol, 10% of their mean size", "signs": "agree"}, "entropy_at_298_K_J_mol_K": -93.5, "parting": ["Rh–H 1.56 Å, order 0.84"], "forming": ["Br–H 3.11 Å, order 0.00"], "other_bonds_between_the_two": ["Rh–Br 2.65 Å, order 0.72"], "charge_on_the_first_reactants_atoms_e": 0.4, "spin_on_them": 0.78}]}], "rates": {"°C": [100, 200, 300, 400], "log10_rate_constant_cm3_per_molecule_and_s": {"ωB97M-V": [-9.5, -9.5, -9.6, -9.7], "PW6B95-D3(BJ)": [-9.5, -9.5, -9.5, -9.4], "PBE0-D3(BJ)": [-9.5, -9.5, -9.5, -9.4], "r²SCAN-D4": [-9.5, -9.5, -9.4, -9.4], "range": [0.0, 0.0, 0.2, 0.3]}, "ωB97M-V_log10_chance_per_collision": [0.0, -0.1, -0.2, -0.3], "ωB97M-V_limited_at_300_°C_by": "the reactants' meeting, so this is only a ceiling, and the need to line up can make the real rate far lower", "ωB97M-V_tunnelling_factor_at_the_highest_saddle": [1.0, 1.0, 1.0, 1.0]}, "doubts": ["Some of these results are doubtful; see the notes after them."], "notes_on_the_results": {"doubts": ["Its highest saddle lies below the free reactants in electronic energy, where transition-state theory overstates the rate. No barrier was sought on the way into the complex before it."]}, "run_times": ["search over shapes, conformers and spins, with the learned potential OrbMol-v2, 3 runs (2 to 10 atoms): 14 to 42 s each on 4 vCPUs (AMD EPYC, Intel Xeon).", "ωB97X-D3(BJ) relaxations and vibrations, and single points in four functionals, in PySCF, 2 runs (9 to 10 atoms): 623 to 770 s each on 8 vCPUs (AMD EPYC).", "ωB97X-D3(BJ) relaxations and vibrations, and single points in four functionals, in PySCF, 2 runs (1 to 2 atoms): 7 to 10 s each on 4 vCPUs (AMD EPYC).", "search for a reaction's path, with the learned potential OrbMol-v2, 2 runs (11 atoms): 371 to 808 s each on 16 vCPUs (AMD EPYC).", "ωB97X-D3(BJ) saddle search and vibrations, and single points in four functionals, in PySCF (11 atoms): 4,863 s on 8 vCPUs (AMD EPYC).", "ωB97X-D3(BJ) relaxation of a complex, its vibrations, and single points in four functionals, in PySCF (11 atoms): 7,531 s on 8 vCPUs (AMD EPYC).", "CCSD(T) in a triple-zeta basis, and MP2 in that and a quadruple-zeta one, in PySCF (10 atoms): 1,965 s on 16 vCPUs (AMD EPYC).", "CCSD(T) in a triple-zeta basis, and MP2 in that and a quadruple-zeta one, in PySCF, 2 runs (1 to 2 atoms): 5 to 6 s each on 4 vCPUs (AMD EPYC).", "CCSD(T) in a triple-zeta basis, and MP2 in that and a quadruple-zeta one, in PySCF (9 atoms): 8,027 s on 32 vCPUs (AMD EPYC)."]}